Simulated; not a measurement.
{"material": "P6/mmm HfB₂(10-11) on Ibam SiSe₂(110)", "family": "metals on semiconductors and insulators", "design": {"substrate": "SiSe2", "film": "HfB2", "fit": 1}, "method": "One abrupt interface between two stoichiometric slabs in vacuum, at 0 K, with the film strained to the substrate. Indices are on the axes of each space group's standard setting. Each crystal was relaxed beforehand in r²SCAN+rVV10 in VASP. The learned potential PET-MAD ranked its faces and endings, and with D3 chose the arrangement, and but for magnetic metals and some other magnets set the film's thinning and inner displacements and each slab's far face, which DFT holds as they are. r²SCAN+rVV10 in our DFT code (PAW, 480 eV, dipole correction) relaxed up to 6 Å on each side of the interface, and the same atoms of each slab alone, for up to three pairs of endings. The values are those of the pair with the highest work of separation less the cost of its two cuts, which is the potential's less what the bare slabs gain in DFT. Band edges are those of the unstrained bulk crystals in HSE06, plus any spin–orbit shift from r²SCAN in VASP, lined up by the atoms' potentials in each slab's middle, and followed to the interface along any field there.", "check_against_measurements": {"summary": "The barriers were compared with published measurements on 249 pairs, whatever face was measured and with a pair's two barriers related by its measured gap, and were 0.45 eV off for electrons and 0.53 for holes (root mean square), with the largest misses on wide gaps. Their differences between two substrates under one metal beat predicting none, though for electrons only narrowly without the gaps of over 5 eV, but those between two metals on one substrate didn't: they were 0.44 eV off against 0.38, though 70% of those measured at 0.2 eV or more had the right sign. The works were compared with those of 62 pairs, mostly from liquid drops on ceramics or glass and then raised by 28% (the median by which the solid metals' calculated surface energies exceed their liquids' measured surface tensions), and were 0.76 J/m² too high on average, most of all on nitrides, SiC and diamond, and their differences were worse than predicting none (1.04 against 0.54 J/m²). The dipole is unchecked. Where two metals' barriers were calculated to differ by 0.65 eV or more, the measured difference was typically a third of that, so a ranking of metals is the calculation's, and may not hold in real contacts. The 25 electron barriers that were calculated at 0.6 eV or less, with 1.5 eV or more for holes, were 0.5 eV too low on average. About a fifth of the library was added after this comparison: most of its magnets, ordered alloys and semimetals, every crystal of over 24 atoms, and those with Pr, Nd or a noble gas. Eleven electron barriers with those metals, seven of them Cr's, were then 0.77 eV off, or 0.43 without Cr on BN, which was 2.2 eV too low. Three more were stopped unfinished.", "properties": {"electron barrier": {"bar": "missed, with an error in a change of substrate of 0.63 eV, against a bar of 0.40 and 1.31 for predicting no change", "least_change_taken_as_resolved": "0.65 eV"}, "hole barrier": {"bar": "missed, with an error in a change of substrate of 0.80 eV, against a bar of 0.40 and 1.71 for predicting no change", "least_change_taken_as_resolved": "0.8 eV"}}, "failed": {"a barrier's change between two metals on one substrate": "an error of 0.44 eV, against a bar of 0.40 and 0.38 for predicting no change", "work of separation": "an error in a change of 1.04 J/m², against a bar of 0.45 and 0.54 for predicting no change"}}, "known_limit": "Against measurements of liquid metals on crystals with a gap, this method's works of separation did worse than predicting no change. They are those of ideal, clean faces, and can be many times the measured ones, above all on diamond, SiC and nitrides. Our DFT code often warns that a k-mesh, which is shifted off Γ, lacks the crystal's symmetry. For 107 bulk crystals with that warning, the HSE06 gaps were within 0.1 eV of VASP's. Its effect on the slabs is untested.", "warnings": ["Nothing tests how far the two crystals would react in time, or whether this interface could be grown. Other faces, endings or oxygen contents can give very different values."], "caution": "Some of these results are doubtful; see the notes after them.", "substrate": {"formula": "SiSe2", "space_group": "Ibam", "lattice_lengths_A": [6.008, 9.642, 5.851], "face": "(110)", "cells_in_the_ending": 1, "outer_planes_before_relaxing": "Se, Se at 1.3 Å, Si₂ at 1.7 Å, Se at 2.2 Å", "on_the_relaxed_bare_face": "each element's outermost atom lies at a depth of 0.0 Å for Se and 1.7 Å for Si", "hse06_gap_eV": 2.66, "r2scan_rvv10_gap_without_spin_orbit_coupling_eV": 2.04, "spin_orbit_coupling_included": true, "bare_ionisation_energy_eV": 6.19, "bare_electron_affinity_eV": 3.53}, "film": {"formula": "HfB2", "space_group": "P6/mmm", "lattice_lengths_A": [3.133, 3.133, 3.475], "face": "(10-11)", "cells_in_the_ending": 1, "outer_planes_before_relaxing": "B, Hf at 0.4 Å, B at 0.7 Å, B at 2.1 Å", "on_the_relaxed_bare_face": "each element's outermost atom lies at a depth of 0.0 Å for B and 0.2 Å for Hf", "note": "The lattice lengths are the unstrained crystal's, and the bare levels the strained film's.", "bare_work_function_eV": 4.27}, "fit": "5 cells of HfB₂(10-11) on 2 of SiSe₂(110), with [01-1-1] along [1-11], in 66.5 Å² and 138 atoms; the film is strained by +0.4% and −4.1% in the plane and +0.5% along its normal", "values": {"electron_barrier_eV": 0.54, "hole_barrier_eV": 2.12, "work_of_separation_J_per_m2": 0.67, "shortest_distance_across_A": 2.03, "interface_dipole_eV": 0.2}, "standard_errors": {}, "definitions": {"electron_barrier_eV": "The substrate's conduction edge less the Fermi level.", "hole_barrier_eV": "The Fermi level less the substrate's valence edge.", "work_of_separation_J_per_m2": "The energy to part the interface into two relaxed slabs, with the film still strained.", "shortest_distance_across_A": "The shortest distance between an atom of the substrate and one of the film.", "interface_dipole_eV": "How far joining raises the film's levels against the substrate's, from where a common vacuum level puts them."}, "search": ["the learned potential PET-MAD, with D3's dispersion, relaxed 32 placings, and has a work of separation of 1.02 J/m² for this one", "SiSe₂ ends, before relaxing and in one cell of its face, in Se, Se at 1.3 Å, Si₂ at 1.7 Å, Se at 2.2 Å", "HfB₂ ends, before relaxing and in one cell of its face, in B, Hf at 0.4 Å, B at 0.7 Å, B at 2.1 Å"], "other_endings": [], "bonding": "shortest distance across 2.03 Å (B–Si, the film's atom first); contacts within 1.17 times their covalent radii and 0.7 Å of both atoms' shortest: B–Si 1.5 per nm² at 2.03 Å, B–Se 1.5 per nm² at 2.12 Å, Hf–Se 6.0 per nm² at 2.59–2.91 Å", "structure": {"cell_A": [[2.925, 5.68, 0.0], [-8.776, 5.68, 0.0], [0.0, 0.0, 46.08]], "symbols": "Se Se Si Si Se Se Se Se Si Si Se Se Se Se Si Si Se Se Se Se Si Si Se Se Se Se Si Si Se Se Se Se Si Si Se Se Se Se Si Si Se Se Se Se Si Si Se Se B Hf B B Hf B B Hf B B Hf B B Hf B B Hf B B Hf B B Hf B B Hf B B Hf B B Hf B B Hf B B Hf B B Hf B B Hf B B Hf B B Hf B B Hf B B Hf B B Hf B B Hf B B Hf B B Hf B B Hf B B Hf B B Hf B B Hf B B Hf B B Hf B B Hf B", "substrate_atoms": 48, "positions_from_the_learned_potential_A": [[-0.02, 3.57, 7.01], [-5.87, 11.24, 8.35], [-1.48, 3.85, 8.74], [1.44, 3.85, 8.74], [-5.87, 7.82, 9.09], [-0.02, 4.13, 10.46], [-0.0, 0.34, 12.13], [-5.85, 8.05, 13.4], [-4.39, 6.35, 13.85], [-7.31, 6.35, 13.85], [0.0, 4.66, 14.31], [0.0, 1.01, 15.58], [-5.85, 8.52, 17.23], [0.0, 4.87, 18.5], [1.46, 3.18, 18.95], [-1.46, 3.18, 18.95], [0.0, 1.48, 19.41], [-5.85, 9.19, 20.67], [0.46, 5.26, 22.46], [-7.86, 6.99, 22.83], [-6.54, 5.64, 24.08], [-3.14, 6.28, 25.65], [-4.96, 9.48, 24.26], [-6.52, 6.69, 26.15], [-2.94, 9.25, 7.01], [-2.94, 5.56, 8.35], [-4.41, 9.53, 8.74], [-4.41, 3.85, 8.74], [-2.95, 2.14, 9.09], [-5.87, 4.13, 10.46], [-2.93, 6.02, 12.13], [-2.93, 2.37, 13.4], [1.46, 6.35, 13.85], [-1.46, 6.35, 13.85], [-5.85, 4.66, 14.31], [-2.93, 6.69, 15.58], [-2.93, 2.84, 17.23], [-5.85, 4.87, 18.5], [-4.39, 3.18, 18.95], [-4.39, 8.86, 18.95], [-2.93, 7.16, 19.41], [-2.93, 3.51, 20.67], [-4.39, 5.67, 23.59], [-1.82, 7.81, 24.49], [-0.48, 5.97, 24.43], [2.37, 5.49, 23.7], [-1.82, 4.31, 25.32], [1.42, 6.45, 25.61], [-0.02, 7.51, 39.07], [-0.87, 5.27, 38.8], [-1.69, 7.51, 38.55], [-2.07, 8.54, 37.03], [0.02, 7.38, 36.65], [-0.8, 5.09, 36.34], [-1.17, 6.1, 34.89], [-2.0, 8.34, 34.54], [0.1, 7.18, 34.19], [-3.19, 2.5, 32.76], [-1.1, 5.88, 32.4], [-1.92, 8.11, 32.04], [0.63, 5.71, 30.61], [-3.12, 2.28, 30.3], [-1.02, 5.66, 29.88], [-1.37, 6.67, 28.34], [0.74, 5.52, 28.11], [-3.04, 2.13, 27.89], [-2.95, 6.38, 39.07], [-3.79, 4.13, 38.8], [-4.62, 6.37, 38.55], [-5.0, 7.4, 37.03], [-2.9, 6.25, 36.65], [-3.73, 3.96, 36.34], [-4.1, 4.96, 34.89], [-4.92, 7.21, 34.54], [-2.82, 6.04, 34.19], [-3.19, 7.04, 32.76], [-4.02, 4.74, 32.39], [-4.83, 6.98, 32.04], [-2.29, 4.58, 30.59], [-3.11, 6.82, 30.24], [-3.94, 4.53, 29.88], [-4.32, 5.52, 28.39], [-2.18, 4.36, 28.06], [-3.09, 6.62, 27.68], [-5.87, 5.24, 39.07], [-3.79, 8.68, 38.8], [-7.54, 5.24, 38.55], [-7.92, 6.27, 37.03], [-5.83, 5.11, 36.65], [-3.73, 8.5, 36.34], [-4.1, 9.51, 34.89], [-7.85, 6.07, 34.54], [-5.75, 4.91, 34.19], [-6.12, 5.91, 32.76], [-4.01, 9.28, 32.4], [-7.76, 5.85, 32.06], [-5.21, 3.44, 30.6], [-6.04, 5.7, 30.26], [-3.92, 9.08, 29.9], [-4.32, 10.07, 28.39], [-2.19, 8.92, 28.12], [-5.97, 5.45, 27.79], [-5.87, 9.78, 39.07], [-6.72, 7.54, 38.8], [1.23, 4.1, 38.55], [0.85, 5.13, 37.03], [-5.83, 9.66, 36.65], [-6.65, 7.37, 36.34], [-7.02, 8.37, 34.89], [0.93, 4.94, 34.54], [-5.75, 9.45, 34.19], [-6.12, 10.45, 32.76], [-6.94, 8.15, 32.41], [1.01, 4.71, 32.06], [-5.21, 7.99, 30.61], [-6.04, 10.24, 30.32], [-6.86, 7.94, 29.92], [1.54, 3.29, 28.44], [-5.14, 7.83, 28.16], [-5.97, 10.07, 27.94], [-0.02, 2.97, 39.07], [-0.87, 0.73, 38.8], [-1.69, 2.96, 38.55], [-2.07, 4.0, 37.03], [0.02, 2.84, 36.65], [-0.8, 0.55, 36.34], [-1.17, 1.55, 34.89], [-2.0, 3.8, 34.54], [0.1, 2.63, 34.19], [-0.27, 3.63, 32.76], [-1.1, 1.33, 32.41], [-1.92, 3.58, 32.05], [-8.14, 6.85, 30.63], [-0.19, 3.42, 30.32], [-1.03, 1.12, 29.95], [-1.39, 2.16, 28.46], [-8.12, 6.67, 28.2], [-0.11, 3.25, 27.94]], "relaxed_positions_A": [[-0.02, 3.57, 7.01], [-5.87, 11.24, 8.35], [-1.48, 3.85, 8.74], [1.44, 3.85, 8.74], [-5.87, 7.82, 9.09], [-0.02, 4.13, 10.46], [0.0, 0.34, 12.13], [-5.85, 8.05, 13.4], [-4.39, 6.35, 13.85], [-7.31, 6.35, 13.85], [0.0, 4.66, 14.31], [0.0, 1.01, 15.58], [-5.85, 8.52, 17.23], [0.0, 4.87, 18.5], [1.46, 3.18, 18.95], [-1.46, 3.18, 18.95], [0.0, 1.48, 19.41], [-5.85, 9.19, 20.67], [0.52, 5.33, 22.37], [-7.8, 6.99, 22.86], [-6.52, 5.62, 24.14], [-3.05, 6.19, 25.7], [-4.96, 9.46, 24.25], [-6.52, 6.71, 26.18], [-2.94, 9.25, 7.01], [-2.94, 5.56, 8.35], [-4.41, 9.53, 8.74], [-4.41, 3.85, 8.74], [-2.95, 2.14, 9.09], [-5.87, 4.13, 10.46], [-2.93, 6.02, 12.13], [-2.93, 2.37, 13.4], [1.46, 6.35, 13.85], [-1.46, 6.35, 13.85], [-5.85, 4.66, 14.31], [-2.93, 6.69, 15.58], [-2.93, 2.84, 17.23], [-5.85, 4.87, 18.5], [-4.39, 3.18, 18.95], [-4.39, 8.86, 18.95], [-2.93, 7.16, 19.41], [-2.93, 3.51, 20.67], [-4.36, 5.6, 23.71], [-1.84, 7.79, 24.51], [-0.48, 5.99, 24.34], [2.38, 5.51, 23.71], [-1.7, 4.26, 25.17], [1.38, 6.49, 25.56], [-0.03, 7.5, 39.1], [-0.87, 5.26, 38.83], [-1.7, 7.5, 38.58], [-2.08, 8.53, 37.06], [0.02, 7.37, 36.68], [-0.81, 5.08, 36.37], [-1.18, 6.09, 34.92], [-2.01, 8.33, 34.57], [0.1, 7.16, 34.22], [-3.2, 2.48, 32.79], [-1.11, 5.87, 32.42], [-1.93, 8.12, 32.07], [0.61, 5.72, 30.62], [-3.13, 2.29, 30.3], [-1.03, 5.66, 29.87], [-1.38, 6.69, 28.38], [0.73, 5.52, 28.08], [-3.07, 2.15, 27.89], [-2.95, 6.36, 39.1], [-3.8, 4.12, 38.83], [-4.63, 6.36, 38.58], [-5.01, 7.39, 37.06], [-2.91, 6.24, 36.68], [-3.74, 3.94, 36.37], [-4.11, 4.95, 34.92], [-4.93, 7.2, 34.57], [-2.83, 6.03, 34.22], [-3.2, 7.03, 32.79], [-4.03, 4.74, 32.41], [-4.84, 6.98, 32.07], [-2.3, 4.58, 30.59], [-3.12, 6.83, 30.25], [-3.95, 4.53, 29.87], [-4.35, 5.54, 28.41], [-2.21, 4.37, 28.03], [-3.1, 6.61, 27.68], [-5.88, 5.23, 39.1], [-3.8, 8.67, 38.83], [-7.55, 5.22, 38.58], [-7.93, 6.26, 37.06], [-5.84, 5.1, 36.68], [-3.74, 8.49, 36.37], [-4.11, 9.49, 34.92], [-7.86, 6.06, 34.57], [-5.76, 4.89, 34.22], [-6.13, 5.89, 32.79], [-4.02, 9.28, 32.42], [-7.77, 5.85, 32.08], [-5.22, 3.45, 30.61], [-6.05, 5.71, 30.27], [-3.94, 9.1, 29.91], [-4.34, 10.1, 28.43], [-2.21, 8.93, 28.13], [-5.98, 5.47, 27.81], [-5.88, 9.77, 39.1], [-6.72, 7.53, 38.83], [1.23, 4.09, 38.58], [0.84, 5.12, 37.06], [-5.84, 9.64, 36.68], [-6.66, 7.35, 36.37], [-7.03, 8.36, 34.92], [0.92, 4.92, 34.57], [-5.76, 9.44, 34.22], [-6.13, 10.44, 32.79], [-6.95, 8.14, 32.44], [0.99, 4.72, 32.08], [-5.22, 8.0, 30.63], [-6.06, 10.24, 30.33], [-6.88, 7.96, 29.93], [1.52, 3.32, 28.49], [-5.15, 7.85, 28.18], [-5.98, 10.1, 27.94], [-0.03, 2.95, 39.1], [-0.87, 0.71, 38.83], [-1.7, 2.95, 38.58], [-2.08, 3.98, 37.06], [0.02, 2.83, 36.68], [-0.81, 0.54, 36.37], [-1.18, 1.54, 34.92], [-2.01, 3.79, 34.57], [0.1, 2.62, 34.22], [-0.28, 3.62, 32.79], [-1.11, 1.32, 32.44], [-1.93, 3.58, 32.07], [-8.16, 6.86, 30.64], [-0.21, 3.43, 30.33], [-1.05, 1.13, 29.94], [-1.41, 2.18, 28.5], [-8.13, 6.68, 28.2], [-0.13, 3.27, 27.97]], "largest_force_eV_per_A": 0.031}, "notes_on_the_results": {"warnings": ["The joined cell has rearranged, moving an atom of Si in SiSe₂ by 2.2 Å, and another search could end elsewhere.", "The crystals have begun to react or mix, and the values include that. These atoms have lost at least half of their shortest bonds to their own crystal, and are bonded to the other: 1 Se of SiSe₂ (from Si to B)."]}, "run_times": ["structure search with the learned potential PET-MAD and D3 (138 atoms): 257 s on 16 vCPUs (AMD EPYC).", "r²SCAN+rVV10 potentials and edges of a bulk crystal in our DFT code (6 atoms): 6 s on 16 vCPUs (AMD EPYC).", "HSE06 band edges of a bulk crystal in our DFT code (6 atoms): 11 s on 16 vCPUs (AMD EPYC).", "r²SCAN+rVV10 relaxation of a slab in our DFT code, 3 runs (48 to 138 atoms): 74 to 700 s each on 16 vCPUs (Intel Xeon).", "r²SCAN+rVV10 single point of a slab in our DFT code, 3 runs (48 to 138 atoms): 67 to 465 s each on 16 vCPUs (Intel Xeon)."]}